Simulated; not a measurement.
{"formula": "Sr3Sb2O", "space_group": "Pbam", "property": "orbital make-up of the electronic states", "method": {"name": "r²SCAN+rVV10, with Löwdin's projections of the states", "program": "our DFT code", "known_error": "In our tests on 61 crystals, our DFT code and VASP agreed within 0.05 eV on a centre and 1 point on a share nine times in ten, but another choice of orbitals often changes a share by 10 to 60% of itself, and typically moves a centre by 0.1 eV, or by 0.3 for an early metal's d and 0.7 for a metal's p."}, "notes": ["Our DFT code projects the states on free atoms' orbitals, made orthogonal by Löwdin's method, and our own script averages over energy, so counts and shares are approximate.", "A shell's centre is the mean energy of the middle 80% of its filled states, over all its element's atoms, and its marks are the means around their 10% and 90% points. Its count includes its share of the bonds, so a formally empty shell has one too.", "What a shell has below the lowest energy that is counted, as in the 2s bands of N, O and F, is left out, so its count can be short.", "Energies are from the valence-band top, and states are counted down to −12 eV, or −17 for Sb 5s. A shell may have gaps between its marks, so its centre is a mean and needn't be a level. Weight in a distant band can pull a mark far out, and the centre too.", "The shares of the highest filled and the lowest empty state are means over any states that are degenerate with them. Those within 0.3 eV can differ, since a flatter band nearby can outweigh that state.", "The rest of the states lies in shells that aren't named, such as most elements' outer s, or in no orbital, as between the atoms. Most metals' empty p shells aren't projected on, so their neighbours' counts and shares take in part of that weight.", "The empty d shell of Sr is projected on for the shares, and not for the counts.", "The d shell of Sr is wide enough to take in part of the neighbours' states, so its weight in the filled states can be too high.", "These states are calculated without spin–orbit coupling, which would split Sb 5p."], "caution": "The crystal's structure or ground state is in some doubt; see the notes after the results.", "structure": {"cell": {"a": 11.822, "b": 12.132, "c": 4.838}, "sites": [["Sr", "4g", 0.029, 0.1732, 0], ["Sr", "4g", 0.1811, 0.5198, 0], ["Sr", "4h", 0.2463, 0.7375, 0.5], ["Sb", "4h", 0.0094, 0.3824, 0.5], ["Sb", "4h", 0.1175, 0.9746, 0.5], ["O", "4g", 0.2291, 0.1959, 0]], "relaxed_in": "r²SCAN+rVV10", "starting_structure": "a guess, made by putting other elements into another crystal's structure, and relaxing or resizing it with learned potentials"}, "values": {"filled_shells": {"Sb 5s": {"electrons_per_atom": 1.7, "centre_eV": -9.05, "lower_mark_eV": -10.2, "upper_mark_eV": -7.3}, "Sb 5p": {"electrons_per_atom": 4.4, "centre_eV": -2.14, "lower_mark_eV": -3.8, "upper_mark_eV": -0.8}, "O 2p": {"electrons_per_atom": 5.4, "centre_eV": -2.81, "lower_mark_eV": -3.4, "upper_mark_eV": -2.1}}, "shares_within_0.3_eV_of_the_valence_band_top_percent": {"Sb 5p": 73, "Sr 4d": 20, "O 2p": 5, "the rest": 2}, "shares_within_0.3_eV_of_the_conduction_band_bottom_percent": {"Sr 4d": 44, "Sb 5p": 37, "Sb 5s": 8, "O 2p": 1, "the rest": 10}, "shares_of_the_highest_filled_state_percent": {"Sb 5p": 78, "Sr 4d": 14, "O 2p": 7, "the rest": 1}, "shares_of_the_lowest_empty_state_percent": {"Sr 4d": 45, "Sb 5p": 34, "Sb 5s": 9, "the rest": 12}}, "ground_state": {"method": "r²SCAN+rVV10", "program": "our DFT code", "energy_above_hull_meV_per_atom": 45, "magnetic_order": "none"}, "notes_on_the_results": {"notes": ["The remaining notes are on the crystal's structure and ground state.", "In r²SCAN+rVV10, a gap as narrow as this crystal's is often half the real one, or less."]}, "run_times": {"this_property": ["Our DFT code, r²SCAN+rVV10 single point with density of states, 2 runs (24 atoms, 54 k-points, 300-point k-mesh for the density of states): 2.0 to 2.4 min each on 16 vCPUs (Intel Xeon).", "Of these, the runs added for the analysis of the shells (methods run: r²SCAN+rVV10) used 38 vCPU-minutes.", "Of these, the runs added for the analysis of the band edges (methods run: r²SCAN+rVV10) used 33 vCPU-minutes.", "A calculation may also rest on runs that weren't added for it."]}}